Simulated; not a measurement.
{"material": "amorphous As₃₃Ga₁₃S₄₁.₆Se₁₂.₄", "family": "chalcogenide glasses", "design": {"Ge": 0, "As": 33, "Sb": 0, "Si": 0, "Ga": 13, "chalcogens": {"S": 77, "Se": 23}}, "nominal_atomic_percent": {"As": 33, "Ga": 13, "S": 41.58, "Se": 12.42}, "method": "One small cell of this glass, which a learned potential quenched from the melt. r²SCAN-D3 in the DFT code relaxed the atoms without spin, in a cell whose volume the potential had set, and HSE06 was run on the result. A gap lies between a cell's highest filled and lowest empty levels at Γ. The gap without tail states leaves about four orbitals per hundred atoms out of each band. The formation energy is from the elements' crystals, with no correction. The quench is many orders of magnitude faster than any real melt's, and the glass has no hydrogen or pores, so a deposited film may be denser or lighter. This composition may crystallise or unmix when it is really melted. In tests r²SCAN-D3 lowered the potential's resting cells by 20 to 75 meV/atom, so the potential's structures are approximate.", "check_against_measurements": "None of these values has been checked against measurements.", "atoms_in_the_cell": {"As": 27, "Ga": 11, "S": 34, "Se": 10}, "shows_crystalline_order": false, "formation_energy_ev_per_atom": -0.245, "r2scan_gap_ev": 0.161, "r2scan_gap_without_tail_states_ev": 1.958, "hse06_gap_ev": 0.319, "hse06_gap_without_tail_states_ev": 2.48, "relaxation": {"converged": true, "steps": 22, "energy_change_ev": -2.008, "largest_force_left_ev_per_angstrom": 0.063}, "structure_from_the_learned_potential": {"cubic_cell_side_angstrom": 12.902, "positions_angstrom": {"As": [[9.133, 11.205, 7.728], [4.842, 1.657, 7.339], [2.116, 6.06, 6.293], [2.434, 2.238, 7.592], [11.245, 11.528, 6.383], [4.671, 12.57, 5.749], [10.654, 11.998, 3.715], [4.367, 8.933, 4.949], [10.265, 5.729, 5.138], [9.26, 4.185, 9.088], [10.575, 2.11, 9.553], [12.34, 7.813, 11.726], [2.798, 4.287, 0.954], [4.687, 8.11, 10.586], [8.35, 6.62, 2.345], [2.266, 9.086, 3.642], [12.826, 12.621, 0.925], [8.05, 5.057, 4.226], [10.829, 6.596, 2.852], [2.568, 7.92, 7.963], [10.807, 9.185, 5.605], [0.952, 4.871, 9.289], [4.87, 6.477, 4.483], [7.024, 9.09, 10.973], [6.703, 0.64, 2.311], [9.398, 11.609, 11.267], [11.575, 3.725, 4.379]], "Ga": [[3.096, 7.593, 1.839], [12.505, 10.557, 9.609], [9.483, 1.851, 6.408], [5.696, 10.036, 1.275], [9.684, 6.473, 12.097], [2.794, 1.737, 11.52], [2.02, 10.683, 12.555], [3.17, 11.835, 9.1], [7.002, 5.415, 11.398], [5.971, 0.257, 11.22], [4.035, 2.465, 3.72]], "S": [[8.326, 3.697, 7.109], [11.47, 12.306, 10.677], [10.578, 8.259, 0.238], [4.793, 7.542, 8.371], [8.686, 9.431, 6.395], [1.913, 0.875, 9.466], [0.056, 10.396, 0.654], [8.22, 7.143, 10.371], [2.124, 3.551, 2.992], [1.862, 10.256, 10.306], [11.378, 8.63, 9.84], [3.223, 0.368, 4.206], [3.719, 9.248, 0.303], [3.04, 4.085, 8.708], [1.431, 3.367, 12.302], [5.694, 12.304, 0.618], [10.583, 9.735, 3.41], [11.45, 4.495, 2.249], [7.428, 3.57, 10.2], [8.237, 0.476, 10.568], [9.942, 2.219, 4.188], [5.612, 2.55, 2.056], [7.32, 8.835, 0.263], [0.166, 5.423, 7.238], [6.949, 6.671, 5.376], [11.444, 1.692, 7.593], [0.21, 10.981, 7.462], [5.132, 6.609, 2.269], [1.614, 6.195, 0.916], [4.952, 2.252, 11.331], [1.803, 6.913, 9.86], [3.121, 11.382, 6.851], [5.307, 11.565, 9.759], [11.682, 5.65, 11.435]], "Se": [[8.325, 4.952, 0.539], [4.763, 6.0, 11.696], [7.972, 0.012, 6.567], [2.401, 0.032, 0.409], [9.655, 12.207, 0.803], [5.941, 10.151, 3.644], [5.151, 3.323, 5.686], [0.913, 7.444, 4.731], [0.063, 12.58, 3.357], [8.635, 1.385, 1.056]]}}, "structure_relaxed_by_dft": {"cubic_cell_side_angstrom": 12.902, "positions_angstrom": {"As": [[9.128, 11.629, 7.999], [4.882, 1.811, 7.468], [2.045, 6.233, 6.025], [2.421, 2.089, 7.659], [11.069, 11.643, 6.452], [4.912, 12.595, 6.087], [10.368, 11.85, 3.583], [4.568, 9.09, 4.845], [10.488, 5.806, 4.693], [9.477, 3.96, 9.642], [11.361, 2.053, 9.87], [12.147, 8.143, 11.524], [2.739, 4.236, 1.019], [4.617, 7.947, 10.354], [8.514, 6.555, 1.991], [2.477, 9.193, 3.588], [12.679, 12.674, 0.924], [8.271, 4.98, 3.895], [11.011, 6.127, 2.256], [2.617, 7.814, 7.906], [10.335, 9.293, 6.009], [0.808, 4.815, 8.95], [5.105, 6.547, 4.595], [6.938, 8.884, 10.59], [6.657, 0.527, 2.453], [9.202, 11.513, 10.788], [11.558, 3.532, 4.231]], "Ga": [[3.104, 7.457, 1.96], [12.553, 10.854, 9.461], [9.807, 2.223, 6.812], [5.563, 10.012, 1.008], [9.607, 6.592, 11.784], [2.748, 1.73, 11.671], [1.966, 10.665, 12.637], [3.238, 11.811, 9.249], [6.823, 5.23, 11.149], [5.949, 0.226, 11.426], [4.103, 2.318, 3.715]], "S": [[9.399, 4.34, 7.468], [11.268, 12.528, 10.634], [10.295, 8.479, 12.798], [4.8, 7.178, 8.222], [8.222, 10.073, 6.66], [1.979, 0.833, 9.618], [12.831, 10.437, 0.631], [8.051, 6.919, 10.07], [2.15, 3.172, 2.944], [1.755, 10.38, 10.342], [11.288, 9.031, 9.571], [3.749, 0.132, 4.218], [3.594, 9.097, 0.234], [2.914, 4.074, 8.546], [1.355, 3.346, 12.33], [5.564, 12.277, 0.671], [10.46, 9.531, 3.758], [11.201, 3.877, 2.007], [7.354, 3.368, 9.992], [8.214, 0.528, 11.037], [9.852, 2.115, 4.576], [5.831, 2.548, 2.187], [7.152, 8.833, 12.832], [0.138, 5.405, 6.876], [7.236, 6.504, 5.218], [11.84, 1.79, 7.784], [0.164, 11.436, 7.353], [5.078, 6.248, 2.398], [1.481, 6.114, 1.221], [4.911, 2.199, 11.51], [1.538, 6.843, 9.624], [3.252, 11.355, 7.035], [5.294, 11.503, 10.035], [11.642, 5.975, 11.122]], "Se": [[8.389, 4.906, 0.199], [4.649, 5.919, 11.603], [8.031, 0.763, 7.545], [2.286, 0.005, 0.603], [9.536, 11.82, 1.24], [6.196, 9.872, 3.337], [5.126, 3.331, 5.676], [0.867, 8.061, 4.947], [12.64, 12.663, 3.357], [8.728, 1.112, 1.369]]}}, "run_times": ["a learned potential's quench at 0.5 K/ps in LAMMPS, 4 melts to a run, 4 runs (399 to 401 atoms): 7,964 to 8,283 s each on 4 vCPUs (AMD EPYC).", "a learned potential's quench of 6 small cells in LAMMPS (79 atoms): 338 s on 4 vCPUs (AMD EPYC).", "r²SCAN-D3 relaxation, 6 runs (79 to 82 atoms): 131 to 479 s each on 16 vCPUs (AMD EPYC, Intel Xeon).", "r²SCAN-D3 single point, 6 runs (79 to 82 atoms): 9 to 12 s each on 16 vCPUs (AMD EPYC).", "HSE06 single point, 6 runs (79 to 82 atoms): 23 to 124 s each on 16 vCPUs (AMD EPYC, Intel Xeon)."]}